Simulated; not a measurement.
{"formula": "RaFeCm2S5", "space_group": "I4cm", "property": "magnetic ground state among collinear orders", "method": {"name": "r²SCAN", "program": "dft", "known_error": "On compounds of Ce, Yb and the actinides in our tests, it told rightly whether a magnet has a net moment or is an antiferromagnet in 29 of 41, and gave moments to 30 of 43 that have no magnetic order."}, "notes": ["The moments are spins alone, and a site's is that within a sphere whose radius is about 0.4 of its atom's shortest bond.", "A label such as S1 counts that element's sites, in the structure's order."], "caution": "Some of these results are doubtful; see the notes after them.", "structure": {"cell": {"a": 7.842, "c": 13.595}, "sites": [["Ra", "4a", 0, 0, 0], ["Fe", "4b", 0.5, 0, 0.0046], ["Cm", "8c", 0.1627, 0.6627, 0.2523], ["S", "4a", 0, 0, 0.251], ["S", "8c", 0.1447, 0.6447, 0.8814], ["S", "8c", 0.1488, 0.6488, 0.617]], "relaxed_in": "r²SCAN", "starting_structure": "a guess, made by putting other elements into another crystal's structure, with its cell estimated from like compounds, by learned potentials and a fit to DFT's volumes"}, "values": {"magnetic_order": "ferrimagnetic", "kind_of_order_is_decided_in_this_method": true, "net_moment_μB_per_formula_unit": 10.0, "magnetisation_T": 0.56, "site_moments_μB": {"Fe": -3.2, "Cm": 6.67, "S1": -0.05, "S3": -0.09, "S2": -0.07}, "list_of_orders": [{"order": "the ground state's order (spins opposed in none of the Cm–Cm pairs at 3.62 Å, all of the Cm–Fe pairs at 3.84 Å, none of the Cm–Cm pairs at 4.16 Å, all of the Cm–Fe pairs at 5.05 Å, all at 5.08 Å and none of the Cm–Cm pairs at 5.88 Å)", "energy_meV_per_magnetic_atom": -28}, {"order": "spins opposed in half of the Cm–Cm pairs at 3.62 Å, 3/4 of the Cm–Fe pairs at 3.84 Å, half of the Cm–Cm pairs at 4.16 Å, 3/4 of the Cm–Fe pairs at 5.05 Å, 3/4 at 5.08 Å and half of the Cm–Cm pairs at 5.88 Å", "energy_meV_per_magnetic_atom": -24}, {"order": "spins opposed in none of the Cm–Cm pairs at 3.62 Å, all of the Cm–Fe pairs at 3.84 Å, all of the Cm–Cm pairs at 4.16 Å, none of the Cm–Fe pairs at 5.05 Å, none at 5.08 Å and none of the Cm–Cm pairs at 5.88 Å", "energy_meV_per_magnetic_atom": -23}, {"order": "spins opposed in none of the Cm–Cm pairs at 3.62 Å, half of the Cm–Fe pairs at 3.84 Å, half of the Cm–Cm pairs at 4.16 Å, all of the Cm–Fe pairs at 5.05 Å, all at 5.08 Å and all of the Cm–Cm pairs at 5.88 Å", "energy_meV_per_magnetic_atom": -22}, {"order": "parallel spins", "energy_meV_per_magnetic_atom": 0}]}, "ground_state": {"method": "r²SCAN", "program": "dft", "energy_above_hull_meV_per_atom": null}, "notes_on_the_results": {"notes": ["By their coarse meshes of k-points, the list's energies can be several meV off.", "The crystal's relaxation began in space group I4/mcm with 18 atoms in the primitive cell, and didn't keep that symmetry.", "Spins are parallel out to 3.61 Å, and opposed in all of the Cm–Fe pairs at 3.82 Å and in all at 3.88 Å. The pairs that S bridges at over 140° are Cm–S–Fe at 5.03 Å (179°) and 5.08 Å (173°), all opposed; and Cm–S–Cm at 5.87 Å (179°), all parallel.", "This is the lowest state found from 17 collinear starts. The list's distances and energies, per Fe or Cm atom, are from rougher runs with fewer k-points, on the structure relaxed from parallel spins. With the two compared states relaxed and with the full k-points, this state lies 29 meV per Fe or Cm atom below parallel spins. The list leaves out further states, from −19.4 up.", "Without a U, the gap in r²SCAN of a compound with moments on an open d shell can be several times too narrow.", "The d and f electrons can settle in several states here, and a plain start needn't reach the lowest. So after a first relaxation and search of the magnetic orders, the DFT code searched for it, on coarse settings and with no symmetry imposed. The r²SCAN structure and order were then found again, starting from that search's orbitals. A lower state may still exist, as in a larger cell. The starts and orders that this record tells of are the second search's. Each search of the orbitals was also tried with a negligible U, of 10⁻⁶ eV, which can change where it ends. The crystal isn't compared with competing phases, since their orbitals weren't searched in that way. The ground state wasn't run with spin–orbit coupling, since such a run can't be started from chosen orbitals here."]}}